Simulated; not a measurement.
{"formula": "Nb2V3Ga", "space_group": "P6_3/mmc", "property": "plasma frequency and Fermi velocity", "method": {"name": "r²SCAN", "program": "The DFT code and BoltzTraP2 26.3.1", "known_error": "In our tests on 28 metals, its plasma frequencies missed the measured ones by 13% in the median and were mostly too high, most of all in the magnets Fe and FeSn, at 1.7 and 2.6 times the measured."}, "notes": ["BoltzTraP2 interpolated the bands from 11154 irreducible k-points. The sums over the Fermi surface are at 300 K, without spin–orbit coupling. The plasma frequency is Drude's, unscreened. All electrons are taken to have one mean free path λ, which isn't calculated. Correlations that make electrons heavier are left out."], "values": {"plasma_frequency_eV": 3.66, "rms_fermi_velocity_1e5_m_per_s": 2.72, "resistivity_times_mean_free_path_1e-16_ohm_m2": 10.9}, "structure": {"cell": {"a": 4.905, "c": 8.654}, "sites": [["Nb", "4f", "1/3", "2/3", 0.061], ["V", "6h", 0.8283, 0.6566, 0.25], ["Ga", "2a", 0, 0, 0]], "relaxed_in": "r²SCAN", "starting_structure": "a guess, made by putting other elements into another crystal's structure, and relaxing or resizing it with learned potentials"}, "ground_state": {"method": "r²SCAN", "program": "dft", "energy_above_hull_meV_per_atom": 25, "magnetic_order": "none"}, "notes_on_the_results": {"notes": ["On their own k-mesh, these sums have 1.04 states per eV and atom at the Fermi level.", "The resistivity times λ is 10.7 × 10⁻¹⁶ Ω m² in the ab plane and 11.3 along c, with a harmonic mean of 10.9."]}, "run_times": {"this_property": ["r²SCAN single point with band energies (12 atoms, 320 k-points, bands at 56 k-points): 18 s on 4 vCPUs (AMD EPYC).", "r²SCAN single point with band energies, 24 runs (12 atoms, 320 k-points): from 11 s (bands at 120 k-points) to 35 s (bands at 1,240 k-points) on 16 vCPUs (AMD EPYC), summing to 10 min.", "BoltzTraP2, band interpolation and Boltzmann transport, 5 runs (12 atoms, 10 bands): from 6 s (120 irreducible k-points) to 32 s (1,463 irreducible k-points) on 4 vCPUs (AMD EPYC), summing to 61 s.", "BoltzTraP2, band interpolation and Boltzmann transport, 2 runs (12 atoms, 10 bands): 1.9 min (4,176 irreducible k-points) and 15 min (11,154 irreducible k-points) on 32 vCPUs (AMD EPYC).", "Together these used 12 vCPU-hours."]}}